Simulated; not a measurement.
{"formula": "Zr6MnAg", "space_group": "I4/mmm", "property": "magnetic ordering temperature, exchange couplings and magnons", "method": {"name": "r²SCAN linear response, with a classical Monte Carlo", "program": "The DFT code and UppASD 6.0.2"}, "notes": ["The spins are turned slightly, with all the electrons free to relax, and the energy is mapped on E = −Σ J e·e over pairs of unit vectors, so a positive J favours parallel spins.", "The model leaves out anisotropy, which can hold a collinear order against a small gain.", "The Curie–Weiss temperature is much rougher than an ordering temperature, and can have the wrong sign where couplings compete.", "A coupling's neighbours are the number of such pairs that an atom of its first site has, on average.", "An element's sites are numbered as they come in the structure.", "The remaining notes are on the crystal's structure and ground state.", "r²SCAN can give a metal moments that are too large, or that the real one lacks, and can choose the wrong order."], "caution": "Some of these results are doubtful; see the notes after them.", "values": {"neel_temperature_K": null, "mean_field_temperature_K": null, "curie_weiss_temperature_K": 182, "model_keeps_the_order": false, "magnon_bandwidth_meV": null, "mean_spins_with_what_they_induce_μB": {"Mn": 2.48}, "chief_couplings": [{"pair": "Mn–Mn", "distance_Å": 4.76, "neighbours": 4, "spins": "opposed", "J_meV": -1.2}, {"pair": "Mn–Mn", "distance_Å": 6.73, "neighbours": 4, "spins": "parallel", "J_meV": 12.4}, {"pair": "Mn–Mn", "distance_Å": 8.23, "neighbours": 8, "spins": "half opposed", "J_meV": 2.3}, {"pair": "Mn–Mn", "distance_Å": 9.51, "neighbours": 4, "spins": "parallel", "J_meV": 0.8}, {"pair": "Mn–Mn", "distance_Å": 10.63, "neighbours": 24, "spins": "67% opposed", "J_meV": {"from": -0.8, "to": -0.5}}]}, "structure": {"cell": {"a": 4.756, "c": 15.013}, "sites": [["Zr", "4e", 0, 0, 0.2468], ["Zr", "8g", 0, 0.5, 0.1147], ["Mn", "2a", 0, 0, 0], ["Ag", "2b", 0, 0, 0.5]], "relaxed_in": "r²SCAN", "starting_structure": "a guess, made by putting other elements into a known structure and scaling its cell"}, "ground_state": {"method": "r²SCAN", "program": "dft", "energy_above_hull_meV_per_atom": 106, "magnetic_order": "antiferromagnetic"}, "notes_on_the_results": {"notes": ["In this calculation it is a metal. The moment on Zr1 (0.11 μB) counts as induced, and not as a spin. Induced moments are by Hirshfeld's partitioning.", "All of one atom's couplings add up to: Mn +63.0 meV. In such a sum each counts as positive where it favours this order. The model fades them out between 12 and 24 Å, and each sum is of the faded ones, though the chief couplings are given whole. In the model, parallel spins lie 7.7 meV per spin above this order, with the structure held.", "Cooled in UppASD, the model ends in a spiral or canted state, 0.09 meV per spin below this order. That gain is 0.3% of the cooled state's energy. In that state the Mn–Mn pairs at 8.23 Å that are opposed in this order have a mean cosine of 0.00, and the Mn–Mn pairs at 8.23 Å that are parallel in this order have a mean cosine of 0.00.", "In a classical Monte Carlo (UppASD) the cooled state orders at 146 K, against 243 K in mean field. Since that state isn't the collinear order that was calculated, neither of its temperatures is given as a value. Couplings from small turns may not hold so far from the calculated order, so they suggest only that turning some spins would lower it. In one direction its order has next to no stiffness, since its layers or chains are hardly coupled or since couplings cancel, and a lone layer or chain of such spins never quite orders. So the Monte Carlo's figure is only an estimate: the temperature at which the order spreads across the finite sample that was simulated, or across one of its layers. Whether and where the real crystal orders would depend on its anisotropy and on quantum fluctuations, which are left out.", "The response is on a k-mesh of 256 points, with a smearing of 0.1 eV.", "A metal's distant couplings converge slowly. In our test on 142 metals of up to 16 atoms, by the force theorem, a k-mesh 1.5 times as fine, with the couplings faded out by 36 Å, changed the mean-field temperature by a median 1%. It changed those stiffnesses and magnon speeds that we would give as values by a median 3%, and one in ten by over 14%, and it reversed the order's stability against small turns in 9 of the metals.", "The remaining notes are on the crystal's structure and ground state.", "Against the structure on which the magnetic orders were first compared, the lowest one's relaxation strains the crystal by up to 1.3%."]}, "run_times": {"this_property": ["r²SCAN single point (16 atoms, 48 k-points, spin-polarised, light settings): 32 s on 4 vCPUs (AMD EPYC).", "r²SCAN single point with exchange couplings (16 atoms, 256 k-points, spin-polarised): 18 min on 16 vCPUs (Intel Xeon).", "UppASD, classical Heisenberg Monte Carlo temperature scan with the model's ground state and spin waves (2 spins and 346 couplings per cell, supercells of some thousands of spins): 5.2 min on 2 vCPUs (AMD EPYC).", "Together these used 5.1 vCPU-hours."]}}